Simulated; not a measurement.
{"material": "P6₃/mmc Ti(0001) on Cm ScAl₃N₄(010) [wurtzite (11-20)]", "family": "metals on semiconductors and insulators", "design": {"substrate": "ScAl3N4", "film": "Ti", "fit": 1}, "method": "One abrupt interface between two stoichiometric slabs in vacuum, at 0 K, with the film strained to the substrate. Indices are on the axes of each space group's standard setting. Each crystal was relaxed beforehand in r²SCAN+rVV10 in VASP. The learned potential PET-MAD ranked its faces and endings, and with D3 chose the arrangement, and but for magnetic metals and some other magnets set the film's thinning and inner displacements and each slab's far face, which DFT holds as they are. r²SCAN+rVV10 in our DFT code (PAW, 480 eV, dipole correction) relaxed up to 6 Å on each side of the interface, and the same atoms of each slab alone, for up to three pairs of endings. The values are those of the pair with the highest work of separation less the cost of its two cuts, which is the potential's less what the bare slabs gain in DFT. Band edges are those of the unstrained bulk crystals in HSE06, plus any spin–orbit shift from r²SCAN in VASP, lined up by the atoms' potentials in each slab's middle, and followed to the interface along any field there.", "check_against_measurements": {"summary": "The barriers were compared with published measurements on 249 pairs, whatever face was measured and with a pair's two barriers related by its measured gap, and were 0.45 eV off for electrons and 0.53 for holes (root mean square), with the largest misses on wide gaps. Their differences between two substrates under one metal beat predicting none, though for electrons only narrowly without the gaps of over 5 eV, but those between two metals on one substrate didn't: they were 0.44 eV off against 0.38, though 70% of those measured at 0.2 eV or more had the right sign. The works were compared with those of 62 pairs, mostly from liquid drops on ceramics or glass and then raised by 28% (the median by which the solid metals' calculated surface energies exceed their liquids' measured surface tensions), and were 0.76 J/m² too high on average, most of all on nitrides, SiC and diamond, and their differences were worse than predicting none (1.04 against 0.54 J/m²). The dipole is unchecked. Where two metals' barriers were calculated to differ by 0.65 eV or more, the measured difference was typically a third of that, so a ranking of metals is the calculation's, and may not hold in real contacts. The 25 electron barriers that were calculated at 0.6 eV or less, with 1.5 eV or more for holes, were 0.5 eV too low on average. About a fifth of the library was added after this comparison: most of its magnets, ordered alloys and semimetals, every crystal of over 24 atoms, and those with Pr, Nd or a noble gas. Eleven electron barriers with those metals, seven of them Cr's, were then 0.77 eV off, or 0.43 without Cr on BN, which was 2.2 eV too low. Three more were stopped unfinished.", "properties": {"electron barrier": {"bar": "missed, with an error in a change of substrate of 0.63 eV, against a bar of 0.40 and 1.31 for predicting no change", "least_change_taken_as_resolved": "0.65 eV"}, "hole barrier": {"bar": "missed, with an error in a change of substrate of 0.80 eV, against a bar of 0.40 and 1.71 for predicting no change", "least_change_taken_as_resolved": "0.8 eV"}}, "failed": {"a barrier's change between two metals on one substrate": "an error of 0.44 eV, against a bar of 0.40 and 0.38 for predicting no change", "work of separation": "an error in a change of 1.04 J/m², against a bar of 0.45 and 0.54 for predicting no change"}}, "known_limit": "Against measurements of liquid metals on crystals with a gap, this method's works of separation did worse than predicting no change. They are those of ideal, clean faces, and can be many times the measured ones, above all on diamond, SiC and nitrides. Our DFT code often warns that a k-mesh, which is shifted off Γ, lacks the crystal's symmetry. For 107 bulk crystals with that warning, the HSE06 gaps were within 0.1 eV of VASP's. Its effect on the slabs is untested.", "warnings": ["ScAl₃N₄ is a small ordered cell, which stands for a crystal whose mixed atoms are usually disordered. Its gap and band edges may differ from a random one's by a few tenths of an eV.", "Nothing tests how far the two crystals would react in time, or whether this interface could be grown. Other faces, endings or oxygen contents can give very different values."], "substrate": {"formula": "ScAl3N4", "space_group": "Cm", "lattice_lengths_A": [11.554, 3.202, 5.592], "face": "(010)", "cells_in_the_ending": 1, "outer_planes_before_relaxing": "ScAl₃N₄, ScAl₃N₄ at 1.6 Å", "on_the_relaxed_bare_face": "each element's outermost atom lies at a depth of 0.0 Å for Sc, 0.1 Å for N and 0.4 Å for Al", "hse06_gap_eV": 5.04, "r2scan_rvv10_gap_without_spin_orbit_coupling_eV": 4.23, "spin_orbit_coupling_included": false, "bare_ionisation_energy_eV": 6.02, "bare_electron_affinity_eV": 0.98}, "film": {"formula": "Ti", "space_group": "P6_3/mmc", "lattice_lengths_A": [2.93, 2.93, 4.638], "face": "(0001)", "cells_in_the_ending": 1, "outer_planes_before_relaxing": "Ti, Ti at 2.3 Å", "note": "The lattice lengths are the unstrained crystal's, and the bare levels the strained film's.", "bare_work_function_eV": 4.8}, "fit": "8 cells of Ti(0001) on 1 of ScAl₃N₄(010), with [11-20] along [001], in 56.5 Å² and 136 atoms; the film is strained by −0.4% and −4.6% in the plane and +1.4% along its normal", "values": {"electron_barrier_eV": 1.93, "hole_barrier_eV": 3.11, "work_of_separation_J_per_m2": 3.06, "shortest_distance_across_A": 1.97, "interface_dipole_eV": 1.89}, "standard_errors": {}, "definitions": {"electron_barrier_eV": "The substrate's conduction edge less the Fermi level.", "hole_barrier_eV": "The Fermi level less the substrate's valence edge.", "work_of_separation_J_per_m2": "The energy to part the interface into two relaxed slabs, with the film still strained.", "shortest_distance_across_A": "The shortest distance between an atom of the substrate and one of the film.", "interface_dipole_eV": "How far joining raises the film's levels against the substrate's, from where a common vacuum level puts them."}, "search": ["the learned potential PET-MAD, with D3's dispersion, relaxed 32 placings, and has a work of separation of 3.24 J/m² for this one", "ScAl₃N₄ ends, before relaxing and in one cell of its face, in ScAl₃N₄, ScAl₃N₄ at 1.6 Å", "Ti ends, before relaxing and in one cell of its face, in Ti, Ti at 2.3 Å", "ScAl₃N₄'s indices are on its ordered cell's axes, and its (010) is the (11-20) face of its parent wurtzite"], "other_endings": [], "bonding": "shortest distance across 1.97 Å (Ti–N, the film's atom first); contacts within 1.17 times their covalent radii and 0.7 Å of both atoms' shortest: Ti–N 15.9 per nm² at 1.97–2.58 Å, Ti–Sc 3.5 per nm² at 2.57–3.05 Å, Ti–Al 14.1 per nm² at 2.57–3.17 Å", "structure": {"cell_A": [[5.592, 0.0, 0.0], [0.0, 10.111, 0.0], [0.0, 0.0, 43.2]], "symbols": "Sc Al Al Al N N N N Sc Al Al Al N N N N Sc Al Al Al N N N N Sc Al Al Al N N N N Sc Al Al Al N N N N Sc Al Al Al N N N N Sc Al Al Al N N N N Sc Al Al Al N N N N Sc Al Al Al N N N N Sc Al Al Al N N N N Sc Al Al Al N N N N Sc Al Al Al N N N N Ti Ti Ti Ti Ti Ti Ti Ti Ti Ti Ti Ti Ti Ti Ti Ti Ti Ti Ti Ti Ti Ti Ti Ti Ti Ti Ti Ti Ti Ti Ti Ti Ti Ti Ti Ti Ti Ti Ti Ti", "substrate_atoms": 96, "positions_from_the_learned_potential_A": [[2.72, 4.99, 7.06], [4.48, 2.71, 7.64], [3.01, 0.13, 7.51], [4.41, 7.66, 7.54], [4.64, 4.47, 7.34], [2.86, 1.93, 7.42], [4.55, 9.41, 7.14], [2.78, 6.93, 7.42], [0.03, 10.06, 8.73], [1.87, 7.6, 8.87], [5.57, 5.1, 8.83], [1.83, 2.55, 8.88], [2.0, 9.51, 8.87], [0.0, 7.06, 8.89], [1.73, 4.41, 8.75], [0.01, 2.03, 8.93], [2.77, 5.04, 10.41], [4.69, 2.62, 10.52], [2.84, 0.04, 10.48], [4.64, 7.6, 10.5], [4.78, 4.52, 10.48], [2.82, 2.01, 10.48], [4.58, 9.48, 10.41], [2.78, 7.12, 10.5], [0.0, 10.11, 12.06], [1.91, 7.68, 12.06], [0.04, 5.11, 12.06], [1.86, 2.54, 12.06], [2.0, 9.58, 12.06], [0.04, 7.07, 12.06], [1.76, 4.41, 12.06], [0.0, 2.08, 12.06], [2.8, 5.05, 13.66], [4.7, 2.63, 13.66], [2.83, 0.05, 13.66], [4.66, 7.6, 13.66], [4.79, 4.53, 13.66], [2.84, 2.01, 13.66], [4.55, 9.47, 13.66], [2.8, 7.13, 13.66], [0.0, 10.11, 15.27], [1.91, 7.68, 15.27], [0.04, 5.11, 15.27], [1.86, 2.54, 15.27], [2.0, 9.58, 15.27], [0.04, 7.07, 15.27], [1.76, 4.41, 15.27], [0.0, 2.08, 15.27], [2.8, 5.05, 16.87], [4.7, 2.63, 16.87], [2.83, 0.05, 16.87], [4.66, 7.6, 16.87], [4.79, 4.53, 16.87], [2.84, 2.01, 16.87], [4.55, 9.47, 16.87], [2.8, 7.13, 16.87], [0.0, 10.11, 18.47], [1.91, 7.68, 18.47], [0.04, 5.11, 18.47], [1.86, 2.54, 18.47], [2.0, 9.58, 18.47], [0.04, 7.07, 18.47], [1.76, 4.41, 18.47], [0.0, 2.08, 18.47], [2.79, 5.03, 20.1], [4.7, 2.62, 20.07], [2.83, 0.05, 20.05], [4.65, 7.6, 20.01], [4.79, 4.51, 20.06], [2.82, 2.02, 20.1], [4.55, 9.47, 20.08], [2.81, 7.11, 20.02], [0.0, 0.01, 21.66], [1.89, 7.66, 21.55], [0.02, 5.08, 21.63], [1.84, 2.57, 21.66], [1.99, 9.57, 21.64], [0.04, 7.05, 21.61], [1.76, 4.43, 21.79], [5.58, 2.08, 21.73], [2.71, 5.0, 23.48], [4.68, 2.57, 23.34], [2.81, 0.07, 23.21], [4.63, 7.6, 23.12], [4.71, 4.47, 23.19], [2.79, 2.02, 23.29], [4.52, 9.47, 23.26], [2.83, 7.04, 23.08], [5.49, 9.68, 24.99], [1.94, 7.66, 24.54], [5.41, 5.25, 24.68], [1.78, 2.52, 24.84], [1.99, 9.52, 24.77], [0.06, 7.13, 24.72], [1.45, 4.48, 25.26], [5.55, 1.95, 25.11], [1.33, 6.56, 36.14], [5.53, 5.63, 33.93], [1.34, 6.59, 31.55], [5.49, 5.62, 29.04], [1.34, 6.46, 26.77], [5.52, 4.03, 36.14], [4.13, 3.11, 33.93], [5.53, 4.06, 31.55], [4.19, 3.06, 29.1], [0.09, 3.84, 26.82], [4.13, 6.56, 36.14], [2.73, 5.63, 33.93], [4.13, 6.59, 31.55], [2.74, 5.58, 29.09], [4.2, 6.83, 26.6], [2.73, 4.03, 36.14], [1.33, 3.11, 33.93], [2.73, 4.06, 31.55], [1.47, 3.14, 29.15], [2.92, 4.16, 26.75], [1.33, 1.51, 36.14], [5.53, 0.58, 33.93], [1.34, 1.53, 31.55], [5.54, 0.75, 29.43], [1.16, 1.34, 27.08], [5.52, 9.09, 36.14], [4.13, 8.16, 33.93], [5.53, 9.12, 31.55], [3.99, 8.02, 29.3], [5.25, 9.21, 27.59], [4.13, 1.51, 36.14], [2.73, 0.58, 33.93], [4.13, 1.53, 31.55], [2.78, 0.47, 29.17], [4.02, 1.62, 26.61], [2.73, 9.09, 36.14], [1.33, 8.16, 33.93], [2.73, 9.12, 31.55], [1.35, 8.07, 29.23], [2.57, 9.16, 26.62]], "relaxed_positions_A": [[2.72, 4.99, 7.06], [4.48, 2.71, 7.64], [3.01, 0.13, 7.51], [4.41, 7.66, 7.54], [4.64, 4.47, 7.34], [2.86, 1.93, 7.42], [4.55, 9.41, 7.14], [2.78, 6.93, 7.42], [0.03, 10.06, 8.73], [1.87, 7.6, 8.87], [5.57, 5.1, 8.83], [1.83, 2.55, 8.88], [2.0, 9.51, 8.87], [0.0, 7.06, 8.89], [1.73, 4.41, 8.75], [0.01, 2.03, 8.93], [2.77, 5.04, 10.41], [4.69, 2.62, 10.52], [2.84, 0.04, 10.48], [4.64, 7.6, 10.5], [4.78, 4.52, 10.48], [2.82, 2.01, 10.48], [4.58, 9.48, 10.41], [2.78, 7.12, 10.5], [0.0, 10.11, 12.06], [1.91, 7.68, 12.06], [0.04, 5.11, 12.06], [1.86, 2.54, 12.06], [2.0, 9.58, 12.06], [0.04, 7.07, 12.06], [1.76, 4.41, 12.06], [0.0, 2.08, 12.06], [2.8, 5.05, 13.66], [4.7, 2.63, 13.66], [2.83, 0.05, 13.66], [4.66, 7.6, 13.66], [4.79, 4.53, 13.66], [2.84, 2.01, 13.66], [4.55, 9.47, 13.66], [2.8, 7.13, 13.66], [0.0, 10.11, 15.27], [1.91, 7.68, 15.27], [0.04, 5.11, 15.27], [1.86, 2.54, 15.27], [2.0, 9.58, 15.27], [0.04, 7.07, 15.27], [1.76, 4.41, 15.27], [0.0, 2.08, 15.27], [2.8, 5.05, 16.87], [4.7, 2.63, 16.87], [2.83, 0.05, 16.87], [4.66, 7.6, 16.87], [4.79, 4.53, 16.87], [2.84, 2.01, 16.87], [4.55, 9.47, 16.87], [2.8, 7.13, 16.87], [0.0, 10.11, 18.47], [1.91, 7.68, 18.47], [0.04, 5.11, 18.47], [1.86, 2.54, 18.47], [2.0, 9.58, 18.47], [0.04, 7.07, 18.47], [1.76, 4.41, 18.47], [0.0, 2.08, 18.47], [2.78, 5.01, 20.13], [4.69, 2.61, 20.09], [2.83, 0.06, 20.07], [4.64, 7.6, 20.03], [4.78, 4.5, 20.05], [2.81, 2.03, 20.09], [4.56, 9.48, 20.08], [2.81, 7.09, 20.01], [-0.01, -0.01, 21.71], [1.89, 7.65, 21.55], [0.01, 5.07, 21.64], [1.82, 2.55, 21.68], [1.98, 9.56, 21.64], [0.04, 7.04, 21.59], [1.75, 4.42, 21.8], [5.56, 2.06, 21.73], [2.71, 4.99, 23.54], [4.66, 2.56, 23.39], [2.79, 0.05, 23.25], [4.62, 7.57, 23.11], [4.69, 4.47, 23.16], [2.77, 2.0, 23.27], [4.5, 9.44, 23.27], [2.82, 7.02, 23.05], [5.45, 9.49, 25.06], [1.96, 7.61, 24.56], [5.36, 5.24, 24.69], [1.77, 2.5, 24.83], [1.97, 9.49, 24.79], [0.06, 7.11, 24.7], [1.39, 4.45, 25.27], [5.53, 1.92, 25.1], [1.33, 6.52, 36.16], [5.53, 5.59, 33.95], [1.34, 6.55, 31.57], [5.5, 5.63, 29.05], [1.32, 6.4, 26.76], [5.53, 3.99, 36.16], [4.13, 3.07, 33.95], [5.53, 4.02, 31.57], [4.17, 3.08, 29.1], [0.01, 3.84, 26.83], [4.13, 6.52, 36.16], [2.73, 5.59, 33.95], [4.13, 6.55, 31.57], [2.75, 5.59, 29.09], [4.13, 6.7, 26.69], [2.73, 3.99, 36.16], [1.33, 3.07, 33.95], [2.74, 4.02, 31.57], [1.45, 3.13, 29.12], [2.84, 4.09, 26.78], [1.33, 1.47, 36.16], [5.53, 0.54, 33.95], [1.34, 1.49, 31.57], [5.57, 0.73, 29.43], [1.15, 1.32, 27.03], [5.53, 9.05, 36.16], [4.13, 8.12, 33.95], [5.53, 9.08, 31.57], [4.04, 8.02, 29.32], [5.21, 9.22, 27.61], [4.13, 1.47, 36.16], [2.73, 0.54, 33.95], [4.13, 1.49, 31.57], [2.78, 0.5, 29.13], [4.03, 1.56, 26.63], [2.73, 9.05, 36.16], [1.33, 8.12, 33.95], [2.74, 9.08, 31.57], [1.39, 8.05, 29.21], [2.58, 9.17, 26.64]], "largest_force_eV_per_A": 0.072}, "run_times": ["structure search with the learned potential PET-MAD and D3 (136 atoms): 238 s on 16 vCPUs (Intel Xeon).", "r²SCAN+rVV10 potentials and edges of a bulk crystal in our DFT code (8 atoms): 4 s on 16 vCPUs (AMD EPYC).", "HSE06 band edges of a bulk crystal in our DFT code (8 atoms): 8 s on 16 vCPUs (AMD EPYC).", "r²SCAN+rVV10 relaxation of a slab in our DFT code, 3 runs (40 to 136 atoms): 75 to 661 s each on 16 vCPUs (Intel Xeon).", "r²SCAN+rVV10 single point of a slab in our DFT code, 3 runs (40 to 136 atoms): 70 to 437 s each on 16 vCPUs (Intel Xeon)."]}